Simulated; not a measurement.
{"reaction": "InCl3 + HBr → InBrCl2 + HCl", "what": "Protolysis in the gas: the Br of HBr takes the place of Cl on In, and that leaves with its H.", "about": "One reaction of two uncharged molecules in the gas. The first is a precursor for atomic layer or chemical vapour deposition, a fragment of one or the product of its earlier exchanges, and the other a co-reactant, etchant, by-product or radical that it may meet. Such reactions run where doses overlap, and are only analogues of those on a surface. The reaction was listed by rule, so the same pair may react faster in another way, and its molecules may never have been made. Each is taken as a monomer, though some, such as BH3 and many of Al's, dimerise. Formulas show which atoms are joined, and no multiple bonds.", "method": {"program": "PySCF 2.15.1, in Gaussian basis sets with density fitting. Elements beyond Kr have scalar-relativistic core potentials, and lighter ones no relativity.", "search": "The learned potential OrbMol-v2 searched each molecule's shapes, conformers and spins. It sought the path from random guesses with the bonds half made, and by drawing the free molecules together, and followed each saddle down on both sides. Isomers of one complex are taken to interconvert freely.", "structures": "The lowest few forms of each molecule and the lowest path's saddles were relaxed in ωB97X-D3(BJ), in def2-TZVP with def2-SVP on C and H. So were that path's intermediates, and the reactants' complex and the deepest one where the potential binds them by over 34 kJ/mol, in one whole spin. That functional also gave the harmonic vibrations (by finite differences), the dipoles, the Mayer bond orders and the Hirshfeld charges, whose free atoms are spherical, spin-restricted Hartree–Fock ones.", "energies": "Single points on those structures in def2-TZVPD, with no counterpoise correction. ωB97M-V is the main method, and each molecule has the spin that is lowest in it. Open shells are unrestricted, and so is a singlet saddle, pair's complex or molecule with a partly filled d shell, where ωB97X-D3(BJ) finds that lower. Those states were tested for stability only in that functional, from which the others start. The d⁰ molecules of Cr, Ru and Os were tested too, unless a doubt says otherwise, but are taken as open shells only where all four functionals prefer that by 8 kJ/mol or more, since exact exchange favours it. Other singlet molecules are restricted and untested. r²SCAN has no exact exchange, and usually puts barriers too low. Spin–orbit coupling is left out, but for the levels of free O, OH and halogen atoms, which are from separate first-order PBE0 runs in our DFT code.", "CCSD(T)": "On restricted Hartree–Fock orbitals with a frozen core, in def2-TZVPP, plus MP2's change on going to def2-QZVPP. It isn't extrapolated to a complete basis. Transition metals' outer s and p shells, and the d shells of Ga to Br and In to I, are correlated in these valence bases with no counterpoise correction, which overbinds their saddles and complexes (by up to 26 kJ/mol, or 39%, in a few tests in MP2).", "thermal_terms": "Ideal gases at 1 bar, of rigid rotors with unscaled harmonic vibrations, each in one conformer. The entropy of modes under about 100 cm⁻¹ is damped by Grimme's formula. All the methods share these terms.", "rates": "Transition-state theory from the free reactants over each saddle, with Eckart's tunnelling. That is in series with their meeting, as hard spheres 5 Å across, and with the products' parting, by detailed balance with such a meeting (or for a single product, with its falling apart at kT/h). They're forward rates, in the limit of high pressure, with any complex in a steady state. An error of 10 kJ/mol changes one eightfold at 300 °C. The shared entropies' error can be tenfold too, and isn't in the spread."}, "known_errors": ["Against measurements on small molecules, ωB97M-V missed three of our five marks. Its reaction enthalpies are off by 7 kJ/mol on average (8%) in 27 cases with no transition metal, which passed, and by 20 (24%) in 14 with one, which missed. Its 16 rates of abstraction are off threefold on average, which passed. Its 12 other rates are off twentyfold, and their changes between like cases by 106%, which missed. The worst are its only two of transition metals: Ti(NMe2)4 with NH3 is ten million times too slow, for no known reason, and Fe(CO)4 with H2, which changes spin, 20,000 times too fast. Its 20 activation energies are off by 7 kJ/mol (42%), which missed. In that order CCSD(T), which lacks that Ti case, is off by 6%, 16%, elevenfold, eightfold and 21%. Four more cases have no calculated rate. Nearly all the rates are of silanes and germanes, and none is of Mo, W, Ru, Rh or Ir, nor of an exchange between centres, a silylation, an addition to an oxo or a transfer of O.", "In 47 random cases with a rate, most of them small, a separate search from other random starts gave one over ten times higher in 1 (2%), by 300,000 times, and over ten times lower in 2.", "DFT refines only the potential's lowest saddle for a stage, unless that fails. "], "molecules": {"InCl3": {"spin": "singlet", "reacting_bonds": ["In–Cl 2.28 Å, order 1.06"], "charges_e": ["In +0.67"], "dipole_D": 0.01, "symmetry_number": 6}, "HBr": {"spin": "singlet", "reacting_bonds": ["H–Br 1.42 Å, order 0.99"], "dipole_D": 0.95, "symmetry_number": 1}, "InBrCl2": {"spin": "singlet", "reacting_bonds": ["In–Br 2.41 Å, order 1.08"], "charges_e": ["In +0.63"], "dipole_D": 0.47, "symmetry_number": 2}, "HCl": {"spin": "singlet", "reacting_bonds": ["H–Cl 1.28 Å, order 0.99"], "dipole_D": 1.26, "symmetry_number": 1}}, "reaction_enthalpy_at_298_K_kJ_mol": {"ωB97M-V": -18.3, "PW6B95-D3(BJ)": -19.6, "PBE0-D3(BJ)": -20.0, "r²SCAN-D4": -18.3, "CCSD(T)": -19.7, "range": "1.7 kJ/mol, 9% of their mean size", "signs": "agree"}, "of_which_zero_point_kJ_mol": 0.9, "reaction_entropy_at_298_K_J_mol_K": 6.9, "ωB97M-V_reaction_free_energy_at_1_bar_kJ_mol": {"100 °C": -20.7, "200 °C": -21.3, "300 °C": -21.8, "400 °C": -22.4}, "paths": [{"whole_spin": "singlet", "tries": 192, "path": "The lowest found. A lower one may exist.", "stages": [{"saddle_between": "the reactants' complex and the products' complex, by descents in DFT", "imaginary_mode_cm-1": "555i", "enthalpy_over_the_free_reactants_at_298_K_kJ_mol": {"ωB97M-V": -16.0, "PW6B95-D3(BJ)": -19.8, "PBE0-D3(BJ)": -31.4, "r²SCAN-D4": -37.6, "CCSD(T)": -20.4, "range": "21.6 kJ/mol, 86% of their mean size", "signs": "agree"}, "of_which_zero_point_kJ_mol": -2.3, "entropy_at_298_K_J_mol_K": -139.0, "parting": ["In–Cl 2.46 Å, order 0.64", "H–Br 1.64 Å, order 0.55"], "forming": ["In–Br 2.64 Å, order 0.56", "H–Cl 1.66 Å, order 0.38"], "charge_on_the_first_reactants_atoms_e": -0.06, "structure_Å": "In 0.00 0.00 0.00; Cl -0.48 -1.41 -1.74; Cl 0.99 2.12 -0.76; Cl 0.85 -0.68 2.01; Br -1.96 1.73 0.35; H -0.57 2.36 -0.26"}], "lowest_complexes_found": [{"what": "the products' complex", "enthalpy_over_the_free_reactants_at_298_K_kJ_mol": {"ωB97M-V": -48.8, "PW6B95-D3(BJ)": -45.8, "PBE0-D3(BJ)": -49.7, "r²SCAN-D4": -50.0, "range": "4.2 kJ/mol, 9% of their mean size", "signs": "agree"}, "entropy_at_298_K_J_mol_K": -113.5, "parting": ["In–Cl 2.76 Å, order 0.30", "H–Br 2.91 Å, order 0.02"], "forming": ["In–Br 2.44 Å, order 0.98", "H–Cl 1.29 Å, order 0.93"], "charge_on_the_first_reactants_atoms_e": 0.06}, {"what": "the reactants' complex", "enthalpy_over_the_free_reactants_at_298_K_kJ_mol": {"ωB97M-V": -33.0, "PW6B95-D3(BJ)": -29.8, "PBE0-D3(BJ)": -33.3, "r²SCAN-D4": -34.6, "range": "4.8 kJ/mol, 15% of their mean size", "signs": "agree"}, "entropy_at_298_K_J_mol_K": -112.2, "parting": ["In–Cl 2.31 Å, order 0.97", "H–Br 1.43 Å, order 0.94"], "forming": ["In–Br 2.84 Å, order 0.32", "H–Cl 2.92 Å, order 0.00"], "charge_on_the_first_reactants_atoms_e": -0.24}]}], "rates": {"°C": [100, 200, 300, 400], "log10_rate_constant_cm3_per_molecule_and_s": {"ωB97M-V": [-11.5, -11.8, -12.0, -12.1], "PW6B95-D3(BJ)": [-11.0, -11.4, -11.6, -11.8], "PBE0-D3(BJ)": [-9.7, -10.2, -10.6, -10.9], "r²SCAN-D4": [-9.6, -9.8, -10.1, -10.4], "CCSD(T)": [-10.9, -11.3, -11.6, -11.7], "range": [1.9, 2.0, 1.9, 1.7]}, "ωB97M-V_log10_chance_per_collision": [-1.9, -2.3, -2.5, -2.7], "ωB97M-V_limited_at_300_°C_by": "a saddle", "ωB97M-V_tunnelling_factor_at_the_highest_saddle": [1.0, 1.0, 1.0, 1.0]}, "doubts": ["Some of these results are doubtful; see the notes after them."], "notes_on_the_results": {"doubts": ["Its highest saddle lies below the free reactants in electronic energy, where transition-state theory overstates the rate. No barrier was sought on the way into the complex before it."]}, "run_times": ["search over shapes, conformers and spins, with the learned potential OrbMol-v2, 4 runs (2 to 4 atoms): 10 to 14 s each on 4 vCPUs (AMD EPYC).", "ωB97X-D3(BJ) relaxations and vibrations, and single points in four functionals, in PySCF, 2 runs (4 atoms): 74 to 186 s each on 8 vCPUs (AMD EPYC).", "ωB97X-D3(BJ) relaxations and vibrations, and single points in four functionals, in PySCF, 2 runs (2 atoms): 8 to 10 s each on 4 vCPUs (AMD EPYC).", "search for a reaction's path, with the learned potential OrbMol-v2, 2 runs (6 atoms): 116 to 144 s each on 16 vCPUs (AMD EPYC, Intel Xeon).", "ωB97X-D3(BJ) saddle search and vibrations, and single points in four functionals, in PySCF (6 atoms): 925 s on 8 vCPUs (AMD EPYC).", "ωB97X-D3(BJ) relaxation of a complex, its vibrations, and single points in four functionals, in PySCF, 2 runs (6 atoms): 253 to 378 s each on 8 vCPUs (AMD EPYC, Intel Xeon).", "CCSD(T) in a triple-zeta basis, and MP2 in that and a quadruple-zeta one, in PySCF, 3 runs (4 to 6 atoms): 120 to 543 s each on 8 vCPUs (AMD EPYC).", "CCSD(T) in a triple-zeta basis, and MP2 in that and a quadruple-zeta one, in PySCF, 2 runs (2 atoms): 4 to 6 s each on 4 vCPUs (AMD EPYC)."]}